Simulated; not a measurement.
{"material": "I4₁md TaAs(103) on P2₁/m Bi₂In₄S₉(100)", "family": "metals on semiconductors and insulators", "design": {"substrate": "Bi2In4S9", "film": "TaAs", "fit": 1}, "method": "One abrupt interface between two stoichiometric slabs in vacuum, at 0 K, with the film strained to the substrate. Indices are on the axes of each space group's standard setting. Each crystal was relaxed beforehand in r²SCAN+rVV10 in VASP. The learned potential PET-MAD ranked its faces and endings, and with D3 chose the arrangement, and but for magnetic metals and some other magnets set the film's thinning and inner displacements and each slab's far face, which DFT holds as they are. r²SCAN+rVV10 in our DFT code (PAW, 480 eV, dipole correction) relaxed up to 6 Å on each side of the interface, and the same atoms of each slab alone, for up to three pairs of endings. The values are those of the pair with the highest work of separation less the cost of its two cuts, which is the potential's less what the bare slabs gain in DFT. Band edges are those of the unstrained bulk crystals in HSE06, plus any spin–orbit shift, lined up by the atoms' potentials in each slab's middle, and followed to the interface along any field there. The spin–orbit shifts of Bi₂In₄S₉ are HSE06's own, on that build. They're how far the whole zone's edges move, against the mean potential, when the coupling is turned on.", "check_against_measurements": {"summary": "The barriers were compared with published measurements on 249 pairs, whatever face was measured and with a pair's two barriers related by its measured gap, and were 0.45 eV off for electrons and 0.53 for holes (root mean square), with the largest misses on wide gaps. Their differences between two substrates under one metal beat predicting none, though for electrons only narrowly without the gaps of over 5 eV, but those between two metals on one substrate didn't: they were 0.44 eV off against 0.38, though 70% of those measured at 0.2 eV or more had the right sign. The works were compared with those of 62 pairs, mostly from liquid drops on ceramics or glass and then raised by 28% (the median by which the solid metals' calculated surface energies exceed their liquids' measured surface tensions), and were 0.76 J/m² too high on average, most of all on nitrides, SiC and diamond, and their differences were worse than predicting none (1.04 against 0.54 J/m²). The dipole is unchecked. Where two metals' barriers were calculated to differ by 0.65 eV or more, the measured difference was typically a third of that, so a ranking of metals is the calculation's, and may not hold in real contacts. The 25 electron barriers that were calculated at 0.6 eV or less, with 1.5 eV or more for holes, were 0.5 eV too low on average. About a fifth of the library was added after this comparison: most of its magnets, ordered alloys and semimetals, every crystal of over 24 atoms, and those with Pr, Nd or a noble gas. Eleven electron barriers with those metals, seven of them Cr's, were then 0.77 eV off, or 0.43 without Cr on BN, which was 2.2 eV too low. Three more were stopped unfinished.", "properties": {"electron barrier": {"bar": "missed, with an error in a change of substrate of 0.63 eV, against a bar of 0.40 and 1.31 for predicting no change", "least_change_taken_as_resolved": "0.65 eV"}, "hole barrier": {"bar": "missed, with an error in a change of substrate of 0.80 eV, against a bar of 0.40 and 1.71 for predicting no change", "least_change_taken_as_resolved": "0.8 eV"}}, "failed": {"a barrier's change between two metals on one substrate": "an error of 0.44 eV, against a bar of 0.40 and 0.38 for predicting no change", "work of separation": "an error in a change of 1.04 J/m², against a bar of 0.45 and 0.54 for predicting no change"}}, "known_limit": "Against measurements of liquid metals on crystals with a gap, this method's works of separation did worse than predicting no change. They are those of ideal, clean faces, and can be many times the measured ones, above all on diamond, SiC and nitrides.", "warnings": ["Only those faces of Bi₂In₄S₉ that have small cells were tried, so it may have one of lower energy.", "Nothing tests how far the two crystals would react in time, or whether this interface could be grown. Other faces, endings or oxygen contents can give very different values."], "caution": "Some of these results are doubtful; see the notes after them.", "substrate": {"formula": "Bi2In4S9", "space_group": "P2_1/m", "lattice_lengths_A": [11.127, 3.925, 16.244], "face": "(100)", "cells_in_the_ending": 1, "outer_planes_before_relaxing": "S₂, In₂ at 1.4 Å, S at 2.4 Å, S at 2.9 Å (the cut goes through a plane of S₃, and leaves it partly filled, with S₂)", "on_the_relaxed_bare_face": "each element's outermost atom lies at a depth of 0.0 Å for S, 0.9 Å for In and 5.3 Å for Bi", "hse06_gap_eV": 2.17, "r2scan_rvv10_gap_without_spin_orbit_coupling_eV": 2.06, "spin_orbit_coupling_included": true, "bare_ionisation_energy_eV": 7.45, "bare_electron_affinity_eV": 5.27}, "film": {"formula": "TaAs", "space_group": "I4_1md", "lattice_lengths_A": [3.437, 3.437, 11.67], "face": "(103)", "cells_in_the_ending": 1, "outer_planes_before_relaxing": "As, TaAs at 0.6 Å, Ta at 1.3 Å, As at 2.6 Å", "on_the_relaxed_bare_face": "each element's outermost atom lies at a depth of 0.0 Å for As and 1.0 Å for Ta", "note": "The lattice lengths are the unstrained crystal's, and the bare levels the strained film's.", "bare_work_function_eV": 4.82}, "fit": "5 cells of TaAs(103) on 2 of Bi₂In₄S₉(100), with [3-1-1] along [010], in 127.5 Å² and 220 atoms; the film is strained by −1.2% and −3.5% in the plane and +1.9% along its normal", "values": {"electron_barrier_eV": 0.11, "hole_barrier_eV": 2.06, "work_of_separation_J_per_m2": 0.46, "shortest_distance_across_A": 2.39, "interface_dipole_eV": -0.56}, "standard_errors": {}, "definitions": {"electron_barrier_eV": "The substrate's conduction edge less the Fermi level.", "hole_barrier_eV": "The Fermi level less the substrate's valence edge.", "work_of_separation_J_per_m2": "The energy to part the interface into two relaxed slabs, with the film still strained.", "shortest_distance_across_A": "The shortest distance between an atom of the substrate and one of the film.", "interface_dipole_eV": "How far joining raises the film's levels against the substrate's, from where a common vacuum level puts them."}, "search": ["the learned potential PET-MAD, with D3's dispersion, relaxed 32 placings, and has a work of separation of 0.52 J/m² for this one", "Bi₂In₄S₉ ends, before relaxing and in one cell of its face, in S₂, In₂ at 1.4 Å, S at 2.4 Å, S at 2.9 Å (the cut goes through a plane of S₃, and leaves it partly filled, with S₂)", "TaAs ends, before relaxing and in one cell of its face, in As, TaAs at 0.6 Å, Ta at 1.3 Å, As at 2.6 Å"], "other_endings": [], "bonding": "shortest distance across 2.39 Å (Ta–S, the film's atom first); contacts within 1.17 times their covalent radii and 0.7 Å of both atoms' shortest: Ta–S 3.1 per nm² at 2.39–2.75 Å, As–In 2.4 per nm² at 2.98–3.01 Å, Ta–In 1.6 per nm² at 2.99–3.28 Å", "structure": {"cell_A": [[-7.85, 0.0, 0.0], [-3.925, -16.244, 0.0], [0.0, 0.0, 50.4]], "symbols": "S S In In S S S In S In Bi Bi S S S S S S Bi Bi In S In S S S S S In In In In S S S S S In S In Bi Bi S S S S S S Bi Bi In S In S S S In In S S S S In In S S S In S In Bi Bi S S S S S S Bi Bi In S In S S S S S In In In In S S S S S In S In Bi Bi S S S S S S Bi Bi In S In S S S In In S S Ta Ta As As Ta Ta As As Ta Ta As As Ta Ta As As Ta Ta As As Ta Ta As As Ta Ta As As Ta Ta As As Ta Ta As As Ta Ta As As Ta Ta As As Ta Ta As As Ta Ta As As Ta Ta As As Ta Ta As As Ta Ta As As Ta Ta As As Ta Ta As As Ta Ta As As Ta Ta As As Ta Ta As As Ta Ta As As Ta Ta As As Ta Ta As As Ta Ta As As", "substrate_atoms": 120, "positions_from_the_learned_potential_A": [[-6.9, -6.98, 6.85], [-4.92, -10.69, 6.51], [-6.88, -11.29, 7.92], [-4.94, -8.28, 7.49], [-6.88, -13.64, 8.63], [-6.87, -9.27, 9.36], [-4.91, -0.3, 10.24], [-4.92, -13.96, 10.26], [-4.9, -11.81, 11.6], [-6.86, -10.22, 11.68], [-6.87, -6.05, 11.8], [-6.87, -0.71, 12.05], [-4.9, -8.28, 12.18], [-4.91, -4.25, 12.13], [-6.87, -14.4, 12.27], [-4.91, -0.18, 14.23], [-6.87, -10.42, 14.31], [-6.87, -6.3, 14.36], [-4.91, -13.84, 14.42], [-4.91, -8.65, 14.75], [-4.91, -4.43, 14.8], [-6.87, -2.83, 14.91], [-6.87, -0.68, 16.2], [-6.87, -14.32, 16.23], [-4.91, -5.01, 17.32], [-6.87, -8.33, 17.37], [-4.91, -11.51, 17.4], [-4.91, -0.84, 17.84], [-6.87, -12.4, 18.63], [-6.87, -6.14, 18.71], [-4.91, -9.27, 18.87], [-4.91, -3.01, 18.96], [-6.87, -14.57, 19.75], [-6.87, -3.9, 20.18], [-4.91, -7.08, 20.21], [-6.87, -10.4, 20.27], [-4.91, -1.09, 21.36], [-4.91, -14.74, 21.39], [-4.91, -12.58, 22.68], [-6.87, -10.98, 22.78], [-6.87, -6.76, 22.83], [-6.87, -1.57, 23.17], [-4.91, -9.11, 23.22], [-4.91, -4.99, 23.28], [-6.87, -15.23, 23.36], [-4.92, -1.02, 25.36], [-6.87, -11.2, 25.48], [-6.86, -7.16, 25.42], [-4.92, -14.66, 25.47], [-4.91, -9.42, 25.79], [-4.87, -5.39, 25.89], [-6.82, -3.83, 26.73], [-6.88, -1.18, 27.28], [-6.88, -14.96, 27.3], [-4.94, -6.54, 28.32], [-5.0, -1.58, 28.94], [-7.1, -7.61, 30.34], [-5.16, -4.08, 29.05], [-6.97, -4.77, 30.64], [-4.66, -8.92, 30.9], [-2.97, -6.98, 6.85], [-8.85, -10.69, 6.51], [-2.96, -11.29, 7.92], [-8.86, -8.28, 7.49], [-10.8, -13.64, 8.63], [-2.95, -9.27, 9.36], [-0.98, -0.3, 10.24], [-8.84, -13.96, 10.26], [-8.83, -11.81, 11.6], [-2.94, -10.22, 11.68], [-2.94, -6.05, 11.8], [-2.94, -0.71, 12.05], [-8.83, -8.28, 12.18], [-8.83, -4.25, 12.13], [-10.79, -14.4, 12.27], [-0.98, -0.18, 14.23], [-2.94, -10.42, 14.31], [-2.94, -6.3, 14.36], [-8.83, -13.84, 14.42], [-8.83, -8.65, 14.75], [-8.83, -4.43, 14.8], [-2.94, -2.83, 14.91], [-2.94, -0.68, 16.2], [-10.79, -14.32, 16.23], [-8.83, -5.01, 17.32], [-2.94, -8.33, 17.37], [-8.83, -11.51, 17.4], [-0.98, -0.84, 17.84], [-10.79, -12.4, 18.63], [-2.94, -6.14, 18.71], [-8.83, -9.27, 18.87], [-0.98, -3.01, 18.96], [-10.79, -14.57, 19.75], [-2.94, -3.9, 20.18], [-8.83, -7.08, 20.21], [-2.94, -10.4, 20.27], [-0.98, -1.09, 21.36], [-8.83, -14.74, 21.39], [-8.83, -12.58, 22.68], [-2.94, -10.98, 22.78], [-2.94, -6.76, 22.83], [-2.94, -1.57, 23.17], [-8.83, -9.11, 23.22], [-8.83, -4.99, 23.28], [-10.79, -15.23, 23.36], [-0.97, -1.05, 25.35], [-2.95, -11.2, 25.47], [-2.94, -7.18, 25.42], [-8.84, -14.63, 25.47], [-8.84, -9.44, 25.81], [-8.83, -5.32, 25.85], [-2.95, -3.8, 26.55], [-3.0, -1.28, 27.33], [-10.8, -14.87, 27.31], [-8.78, -6.42, 28.21], [-0.98, -1.55, 28.88], [-2.88, -7.1, 29.78], [-8.78, -4.03, 29.02], [-3.03, -4.09, 30.38], [-9.15, -9.32, 29.76], [-9.0, -6.02, 43.42], [-4.52, -5.24, 43.04], [-6.8, -4.83, 43.89], [-2.36, -4.02, 42.54], [-6.99, -6.46, 41.61], [-2.22, -5.77, 40.6], [-4.79, -5.24, 40.58], [-7.82, -4.56, 39.97], [-3.91, -3.72, 38.69], [-7.84, -6.26, 37.98], [-2.51, -5.76, 38.01], [-5.66, -5.04, 37.31], [-1.71, -4.23, 36.09], [-4.87, -3.51, 35.34], [-8.15, -6.22, 35.38], [-3.45, -5.55, 34.67], [-7.33, -4.66, 33.34], [-2.67, -4.0, 32.76], [-5.14, -3.34, 32.77], [-9.22, -6.13, 32.13], [-9.78, -9.27, 43.42], [-5.3, -8.49, 43.04], [-7.59, -8.08, 43.89], [-3.15, -7.27, 42.54], [-7.78, -9.71, 41.61], [-3.0, -9.01, 40.6], [-5.58, -8.49, 40.58], [-8.61, -7.81, 39.97], [-4.69, -6.97, 38.69], [-8.63, -9.51, 37.98], [-3.3, -9.0, 38.01], [-6.44, -8.29, 37.31], [-2.49, -7.47, 36.08], [-5.64, -6.76, 35.35], [-8.95, -9.51, 35.39], [-4.23, -8.81, 34.74], [-8.05, -7.98, 33.47], [-3.47, -7.42, 32.73], [-5.89, -6.67, 32.78], [-9.7, -9.34, 31.98], [-10.57, -12.52, 43.42], [-6.09, -11.74, 43.04], [-8.37, -11.32, 43.89], [-3.93, -10.52, 42.54], [-8.56, -12.96, 41.61], [-3.79, -12.26, 40.6], [-6.36, -11.74, 40.58], [-9.39, -11.06, 39.97], [-5.48, -10.22, 38.69], [-9.41, -12.76, 37.98], [-4.08, -12.25, 38.01], [-7.23, -11.54, 37.31], [-3.27, -10.72, 36.09], [-6.44, -10.0, 35.34], [-9.74, -12.77, 35.41], [-5.02, -12.02, 34.72], [-8.92, -11.29, 33.48], [-4.18, -10.43, 32.75], [-6.75, -10.13, 32.75], [-10.79, -12.5, 32.0], [-11.35, -15.77, 43.42], [-6.87, -14.99, 43.04], [-9.16, -14.57, 43.89], [-4.72, -13.77, 42.54], [-9.35, -16.21, 41.61], [-4.57, -15.51, 40.6], [-7.14, -14.98, 40.58], [-10.18, -14.31, 39.97], [-6.26, -13.47, 38.69], [-10.2, -16.0, 37.98], [-4.87, -15.5, 38.01], [-8.01, -14.79, 37.31], [-4.07, -13.96, 36.1], [-7.23, -13.23, 35.34], [-10.53, -15.97, 35.4], [-5.83, -15.26, 34.82], [-9.74, -14.45, 33.43], [-4.97, -13.81, 32.92], [-7.48, -13.3, 32.69], [-11.53, -15.77, 31.92], [-8.21, -2.77, 43.42], [-3.73, -1.99, 43.04], [-6.02, -1.58, 43.89], [-1.58, -0.77, 42.54], [-6.21, -3.22, 41.61], [-1.43, -2.52, 40.6], [-4.01, -1.99, 40.58], [-7.04, -1.31, 39.97], [-3.12, -0.48, 38.69], [-7.06, -3.01, 37.98], [-1.73, -2.51, 38.01], [-4.87, -1.79, 37.31], [-0.92, -0.97, 36.1], [-4.11, -0.25, 35.33], [-7.39, -3.0, 35.39], [-2.68, -2.28, 34.72], [-6.59, -1.4, 33.47], [-1.87, -0.63, 32.93], [-4.36, -0.24, 32.67], [-8.46, -2.63, 32.15]], "relaxed_positions_A": [[-6.9, -6.98, 6.85], [-4.92, -10.69, 6.51], [-6.88, -11.29, 7.92], [-4.94, -8.28, 7.49], [-6.88, -13.64, 8.63], [-6.87, -9.27, 9.36], [-4.91, -0.3, 10.24], [-4.92, -13.96, 10.26], [-4.9, -11.81, 11.6], [-6.86, -10.22, 11.68], [-6.87, -6.05, 11.8], [-6.87, -0.71, 12.05], [-4.9, -8.28, 12.18], [-4.91, -4.25, 12.13], [-6.87, -14.4, 12.27], [-4.91, -0.18, 14.23], [-6.87, -10.42, 14.31], [-6.87, -6.3, 14.36], [-4.91, -13.84, 14.42], [-4.91, -8.65, 14.75], [-4.91, -4.43, 14.8], [-6.87, -2.83, 14.91], [-6.87, -0.68, 16.2], [-6.87, -14.32, 16.23], [-4.91, -5.01, 17.32], [-6.87, -8.33, 17.37], [-4.91, -11.51, 17.4], [-4.91, -0.84, 17.84], [-6.87, -12.4, 18.63], [-6.87, -6.14, 18.71], [-4.91, -9.27, 18.87], [-4.91, -3.01, 18.96], [-6.87, -14.57, 19.75], [-6.87, -3.9, 20.18], [-4.91, -7.08, 20.21], [-6.87, -10.4, 20.27], [-4.91, -1.09, 21.36], [-4.91, -14.74, 21.39], [-4.91, -12.58, 22.68], [-6.87, -10.98, 22.78], [-6.87, -6.76, 22.83], [-6.87, -1.57, 23.17], [-4.91, -9.11, 23.22], [-4.91, -4.99, 23.28], [-6.87, -15.23, 23.36], [-4.93, -0.96, 25.33], [-6.85, -11.2, 25.48], [-6.85, -7.14, 25.43], [-4.93, -14.67, 25.51], [-4.89, -9.41, 25.79], [-4.84, -5.37, 25.93], [-6.78, -3.78, 26.52], [-6.89, -1.27, 27.22], [-6.9, -15.05, 27.33], [-4.79, -6.47, 28.31], [-5.06, -1.72, 28.92], [-7.22, -8.3, 30.7], [-5.22, -4.21, 29.29], [-7.01, -5.07, 30.79], [-4.66, -9.0, 30.92], [-2.97, -6.98, 6.85], [-8.85, -10.69, 6.51], [-2.96, -11.29, 7.92], [-8.86, -8.28, 7.49], [-10.8, -13.64, 8.63], [-2.95, -9.27, 9.36], [-0.98, -0.3, 10.24], [-8.84, -13.96, 10.26], [-8.83, -11.81, 11.6], [-2.94, -10.22, 11.68], [-2.94, -6.05, 11.8], [-2.94, -0.71, 12.05], [-8.83, -8.28, 12.18], [-8.83, -4.25, 12.13], [-10.79, -14.4, 12.27], [-0.98, -0.18, 14.23], [-2.94, -10.42, 14.31], [-2.94, -6.3, 14.36], [-8.83, -13.84, 14.42], [-8.83, -8.65, 14.75], [-8.83, -4.43, 14.8], [-2.94, -2.83, 14.91], [-2.94, -0.68, 16.2], [-10.79, -14.32, 16.23], [-8.83, -5.01, 17.32], [-2.94, -8.33, 17.37], [-8.83, -11.51, 17.4], [-0.98, -0.84, 17.84], [-10.79, -12.4, 18.63], [-2.94, -6.14, 18.71], [-8.83, -9.27, 18.87], [-0.98, -3.01, 18.96], [-10.79, -14.57, 19.75], [-2.94, -3.9, 20.18], [-8.83, -7.08, 20.21], [-2.94, -10.4, 20.27], [-0.98, -1.09, 21.36], [-8.83, -14.74, 21.39], [-8.83, -12.58, 22.68], [-2.94, -10.98, 22.78], [-2.94, -6.76, 22.83], [-2.94, -1.57, 23.17], [-8.83, -9.11, 23.22], [-8.83, -4.99, 23.28], [-10.79, -15.23, 23.36], [-0.96, -1.02, 25.31], [-2.93, -11.19, 25.48], [-2.92, -7.17, 25.4], [-8.84, -14.61, 25.52], [-8.8, -9.39, 25.92], [-8.85, -5.15, 25.87], [-3.0, -3.61, 26.05], [-3.06, -1.4, 27.35], [-10.8, -14.93, 27.32], [-8.83, -6.03, 28.18], [-1.0, -1.52, 28.83], [-2.68, -7.35, 29.67], [-8.76, -3.91, 29.39], [-3.11, -3.88, 30.55], [-8.88, -9.26, 29.03], [-9.05, -6.12, 43.56], [-4.57, -5.34, 43.18], [-6.85, -4.93, 44.03], [-2.41, -4.13, 42.68], [-7.04, -6.57, 41.75], [-2.27, -5.87, 40.75], [-4.84, -5.34, 40.72], [-7.87, -4.66, 40.11], [-3.96, -3.83, 38.83], [-7.89, -6.36, 38.12], [-2.56, -5.86, 38.16], [-5.7, -5.14, 37.45], [-1.77, -4.33, 36.21], [-4.91, -3.61, 35.49], [-8.2, -6.34, 35.48], [-3.51, -5.67, 34.8], [-7.4, -4.77, 33.49], [-2.76, -4.09, 32.9], [-5.24, -3.49, 32.93], [-9.29, -6.22, 32.17], [-9.83, -9.37, 43.56], [-5.35, -8.59, 43.18], [-7.63, -8.18, 44.03], [-3.19, -7.37, 42.68], [-7.82, -9.82, 41.75], [-3.05, -9.12, 40.75], [-5.62, -8.59, 40.72], [-8.65, -7.91, 40.11], [-4.74, -7.08, 38.83], [-8.68, -9.61, 38.12], [-3.35, -9.11, 38.16], [-6.49, -8.39, 37.45], [-2.53, -7.57, 36.21], [-5.69, -6.87, 35.5], [-8.99, -9.61, 35.5], [-4.27, -8.9, 34.86], [-8.12, -8.07, 33.55], [-3.53, -7.5, 32.84], [-5.94, -6.75, 32.92], [-9.83, -9.44, 32.19], [-10.62, -12.62, 43.56], [-6.14, -11.84, 43.18], [-8.42, -11.43, 44.03], [-3.98, -10.62, 42.68], [-8.61, -13.06, 41.75], [-3.84, -12.37, 40.75], [-6.41, -11.84, 40.72], [-9.44, -11.16, 40.11], [-5.53, -10.32, 38.83], [-9.46, -12.86, 38.12], [-4.13, -12.36, 38.16], [-7.27, -11.64, 37.45], [-3.31, -10.82, 36.22], [-6.48, -10.09, 35.48], [-9.79, -12.88, 35.53], [-5.08, -12.11, 34.86], [-9.03, -11.44, 33.59], [-4.24, -10.54, 32.87], [-6.83, -10.28, 32.88], [-10.88, -12.64, 32.06], [-11.4, -15.87, 43.56], [-6.92, -15.09, 43.18], [-9.2, -14.68, 44.03], [-4.76, -13.87, 42.68], [-9.39, -16.31, 41.75], [-4.62, -15.61, 40.75], [-7.19, -15.09, 40.72], [-10.22, -14.41, 40.11], [-6.31, -13.57, 38.83], [-10.25, -16.11, 38.12], [-4.92, -15.6, 38.16], [-8.06, -14.89, 37.45], [-4.13, -14.05, 36.23], [-7.28, -13.33, 35.47], [-10.57, -16.08, 35.53], [-5.89, -15.37, 34.96], [-9.81, -14.57, 33.54], [-5.04, -13.89, 33.08], [-7.54, -13.44, 32.8], [-11.63, -15.85, 32.04], [-8.26, -2.87, 43.56], [-3.78, -2.09, 43.18], [-6.06, -1.68, 44.03], [-1.62, -0.88, 42.68], [-6.25, -3.32, 41.75], [-1.48, -2.62, 40.75], [-4.05, -2.09, 40.72], [-7.08, -1.41, 40.11], [-3.17, -0.58, 38.83], [-7.11, -3.11, 38.12], [-1.78, -2.61, 38.16], [-4.92, -1.89, 37.45], [-0.97, -1.08, 36.22], [-4.16, -0.36, 35.47], [-7.42, -3.11, 35.51], [-2.74, -2.39, 34.86], [-6.64, -1.49, 33.6], [-1.91, -0.74, 33.06], [-4.42, -0.33, 32.79], [-8.48, -2.74, 32.24]], "largest_force_eV_per_A": 0.026}, "notes_on_the_results": {"warnings": ["Bi₂In₄S₉'s bare levels, and so the dipole, are those of its partly filled plane, and may be far from a real surface's. So may the line-up, where the crystals hardly bond.", "TaAs has few states at its Fermi level, which its faces, strain or doping can therefore move, and it's calculated without spin–orbit coupling.", "The joined cell has rearranged, moving an atom of S in Bi₂In₄S₉ by 2.6 Å, and another search could end elsewhere.", "The comparison with measurements had no search of the whole zone, and took every spin–orbit shift from r²SCAN, so it doesn't test how the edges of Bi₂In₄S₉ are found here."]}, "run_times": ["structure search with the learned potential PET-MAD and D3 (220 atoms): 392 s on 16 vCPUs (Intel Xeon).", "r²SCAN+rVV10 potentials and edges of a bulk crystal in our DFT code (30 atoms): 28 s on 16 vCPUs (AMD EPYC).", "HSE06 band edges of a bulk crystal in our DFT code (30 atoms): 12 s on 60 vCPUs (AMD EPYC).", "r²SCAN+rVV10 relaxation of a slab in our DFT code, 4 runs (100 to 220 atoms): 155 to 3,727 s each on 16 vCPUs (Intel Xeon).", "r²SCAN+rVV10 single point of a slab in our DFT code (220 atoms): 356 s on 60 vCPUs (AMD EPYC).", "r²SCAN+rVV10 single point of a slab in our DFT code, 2 runs (100 to 120 atoms): 232 to 266 s each on 16 vCPUs (Intel Xeon).", "HSE06 band edges of Bi₂In₄S₉, at listed points and over the zone, in our DFT code (30 atoms): 33 s on 16 vCPUs (AMD EPYC).", "HSE06 band edges of Bi₂In₄S₉ over the zone, without and with spin–orbit coupling, each started from r²SCAN, in our DFT code (30 atoms): 1,197 s on 16 vCPUs (Intel Xeon)."]}